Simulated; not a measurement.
{"property": "nucleation of a metal on a surface: a small cluster, flat against heaped", "metal": "Ir", "atoms": 2, "substrate": "bare TiN(111), ending in Ti", "series": ["Ir clusters on bare TiN(111), ending in Ti, by the number of atoms", "Clusters of 2 atoms on bare TiN(111), ending in Ti, by the metal", "Clusters of 2 Ir atoms, by the substrate"], "slab": "The slab was cut from the bulk crystal, with 7 atomic layers, of which 4 are Ti. The lowest 3 are held at the bulk's places. A held layer of O covers its back. Its cell has 96 atoms. This slab's lowest state is magnetic in r²SCAN+rVV10, and more weakly so in RPBE, which wasn't checked against a measurement.", "method": "Plane-wave PAW DFT, with a dipole correction, a 3×3 k-mesh and 0.15 eV of Gaussian smearing, from which the energies are extrapolated to none. PBEsol (cutoff 510 eV) chose the structures. r²SCAN+rVV10 (570 eV) and RPBE (510 eV) relaxed those again wherever they give a value, with no wider search. All are on r²SCAN+rVV10's lattice. In the DFT code each final energy had a search for lower electronic states with collinear spins, which doesn't try every magnetic order. There is no spin–orbit, zero-point or thermal term, and no vibrations were calculated. The free atom is in each method's lowest state, which needn't be the real atom's.", "search": "The learned potentials PET-MAD-S v1.6.0 and PET-OMat-S v1.0.0 (with D3) and a third one relaxed 350 random, grown and altered starts, and any that split or came within 4.3 Å of its periodic image was dropped. PBEsol at 450 eV on a 2×2 k-mesh shifted off Γ began to relax 10 of their low structures, and went on with 4, of which 1 had the full settings. A potential also chose some of the relaxations' steps, but every structure here ends on DFT's own forces (at most 0.06 eV/Å, or 0.08 in the other relaxed methods).", "definitions": "A cluster is heaped if an atom sits on top of others, or stands over 1.2 Å above one and clearly further from the slab, so an upright one counts. Any other is called flat, and can be tilted, puckered or even three-dimensional. Either may be a saddle. One under which a bond of the slab has parted counts apart, as reacted. Reactions, alloying and defects weren't searched for. But for their difference, the energies are of the lower of flat and heaped, and a positive binding is a gain.", "known_errors": "This method missed our own marks against measurements. In r²SCAN+rVV10, dimers' binding on metals had a median error of 47% (0.09 eV; always guessing the measured median gives 34%), too strong in 6 of 14, with the right sign in 10 of 11 changes over 0.1 eV. Lone atoms' binding, nearly all on metals, had a median error of 26% (0.53 eV; always guessing the measured median gives 15%), too strong in 21 of 26, with the right sign in 48 of 62 changes over 0.1 eV. Whether the flat cluster of six is the lower gave the observed wetting in 50 of 59 pairs, and wrongly said 'wets' in 9 and 'does not wet' in 0, while guessing that metals alone are wetted gets 50. No nitride, silica or passivated face was among these. A search of twice the effort from another seed, on 25 random pairs of this sort, ended over 0.1 eV lower for 8 of 129 structures and as much higher for 1 (by at most 1.2 eV, or 11% of that one's binding against free atoms). It found 6 forms that the first hadn't, and missed 3. With a denser mesh (and a metal one layer thicker) or a wider sheet, the binding per atom of 12 clusters of four against free atoms moved by at most 0.09 eV (2%). Heaped less flat moved by at most 0.11 eV (10% of its mean size), but for one case whose new search missed the lowest heap, by 2.0 eV.", "doubts": ["Some of these results are doubtful; see the notes after them."], "energies_eV": {"binding per atom, against lone adatoms": {"PBEsol": -0.03, "r²SCAN+rVV10": 0.03, "RPBE": -0.06}, "binding of the last atom, against a lone adatom": {"PBEsol": -0.05, "r²SCAN+rVV10": 0.06, "RPBE": -0.12}, "energy per atom over the bulk metal": {"PBEsol": -0.26, "r²SCAN+rVV10": -0.32, "RPBE": -0.64}, "binding per atom, against free atoms": {"PBEsol": 8.64, "r²SCAN+rVV10": 7.89, "RPBE": 7.17}}, "agreement_on_the_sign": {"binding per atom, against lone adatoms": "too close to tell, as a value is within 0.04 eV of zero"}, "forms_not_found": {"heaped": "Of the heaped structures that PBEsol followed, 2 became flat."}, "structures_in_PBEsol": {"surface_cell_ang": [[10.35, 0.0], [-5.17, 8.96]], "flat": {"shape": "a line", "raised_atoms": 0, "distances_between_neighbours_ang": [2.91], "each_atom's_nearest_in_the_slab_ang": ["Ti 2.38, Ti 2.45, Ti 2.45", "Ti 2.38, Ti 2.45, Ti 2.45"], "heights_over_the_clean_slab's_highest_atom_but_H_ang": [1.81, 1.81], "largest_move_of_a_slab_atom_but_H_ang": 0.09, "bader_charge_e": -2.25, "atoms'_Hirshfeld_moments_muB": [0.0, 0.0], "moment_of_the_cell_muB": 0.0, "work_function_eV": 4.42, "binding_within_the_cluster_lifted_off_and_frozen_eV": 2.66, "binding_of_that_frozen_cluster_to_the_slab_eV": 14.61, "distance_to_its_periodic_image_ang": 8.0, "atoms_from_its_middle_ang": ["Ir 1.26 0.73 0.00", "Ir -1.26 -0.73 0.00"], "nearest_slab_atoms_ang": ["Ti -0.50 -2.12 -1.76", "Ti 2.09 -0.63 -1.76", "Ti -0.42 0.74 -1.78", "Ti 2.09 2.22 -1.75", "Ti -2.97 -0.70 -1.75", "N 0.41 -0.70 -2.95", "N -2.19 -2.19 -2.92", "N 2.99 0.80 -2.92"]}}, "lone_adatom": {"binding_against_the_free_atom_eV": {"PBEsol": 8.66, "r²SCAN+rVV10": 7.86, "RPBE": 7.23}, "in_PBEsol": {"each_atom's_nearest_in_the_slab_ang": ["Ti 2.41, Ti 2.41, Ti 2.41"], "heights_over_the_clean_slab's_highest_atom_but_H_ang": [1.8], "largest_move_of_a_slab_atom_but_H_ang": 0.09, "bader_charge_e": -1.21, "atoms'_Hirshfeld_moments_muB": [0.0], "moment_of_the_cell_muB": 2.6, "work_function_eV": 4.46}}, "free_atom's_unpaired_electrons": {"PBEsol": 3.0, "r²SCAN+rVV10": 3.0, "RPBE": 3.0}, "bulk_metal_cohesive_energy_eV": {"PBEsol": 8.38, "r²SCAN+rVV10": 7.58, "RPBE": 6.53}, "clean_slab_in_PBEsol": {"work_function_eV": 4.6}, "notes_on_the_results": {"doubts": ["Under the lone adatom, the slab's own moment changed by -5 μB in PBEsol.", "Under the flat cluster, the slab's own moment changed by -7 μB in PBEsol.", "The program questioned the state or energy of the lone adatom in PBEsol (unconfirmed_state) and the lone adatom in r²SCAN+rVV10 (unconfirmed_state).", "The clean slab is magnetic in PBEsol, r²SCAN+rVV10 and RPBE, which may be an artefact, and the energies there include whatever of that magnetism the metal quenches."]}, "run_times": ["relaxations with a learned potential, and not DFT, 5 runs (97 to 98 atoms): 1 to 10 s each on one shared H100.", "search for a cluster's structures on the learned potential PET-MAD-S v1.6.0, 2 runs (97 to 98 atoms): 101 to 475 s each on 8 vCPUs (AMD EPYC, Intel Xeon).", "search for a cluster's structures on the learned potential PET-OMat-S v1.0.0, 2 runs (97 to 98 atoms): 146 to 603 s each on 8 vCPUs (AMD EPYC).", "PBEsol points of a first look at a cluster, in the DFT code, 5 runs (97 to 98 atoms): 228 to 353 s each on 16 vCPUs (AMD EPYC).", "PBEsol points of a first look at a cluster (first steps chosen on PET-MAD-S v1.6.0, corrected to them), in the DFT code, 3 runs (97 to 98 atoms): 309 to 349 s each on 16 vCPUs (AMD EPYC).", "PBEsol points of a first look at a cluster (first steps chosen on PET-OMat-S v1.0.0, corrected to them), in the DFT code, 10 runs (97 to 98 atoms): 206 to 497 s each on 16 vCPUs (AMD EPYC).", "PBEsol points that relax a cluster (first steps chosen on PET-OMat-S v1.0.0, corrected to them), in the DFT code, 2 runs (98 atoms): 557 to 876 s each on 16 vCPUs (AMD EPYC, Intel Xeon).", "PBEsol points that relax a cluster, with the search for lower states (first steps chosen on PET-MAD-S v1.6.0, corrected to them), in the DFT code (98 atoms): 823 s on 32 vCPUs (Intel Xeon).", "r²SCAN+rVV10 points that relax a cluster, with the search for lower states (first steps chosen on PET-MAD-S v1.6.0, corrected to them), in the DFT code (98 atoms): 1,365 s on 32 vCPUs (AMD EPYC).", "RPBE points that relax a cluster, with the search for lower states (first steps chosen on PET-MAD-S v1.6.0, corrected to them), in the DFT code (98 atoms): 904 s on 32 vCPUs (Intel Xeon).", "PBEsol single points of a cluster lifted off its slab, with the search for lower states, in the DFT code (2 atoms): 68 s on 8 vCPUs (AMD EPYC).", "r²SCAN+rVV10 relaxation of a clean slab (96 atoms): 1,530 s on 16 vCPUs (AMD EPYC).", "PBEsol relaxation of a clean slab, 2 runs (96 atoms): 63 to 603 s each on 16 vCPUs (AMD EPYC).", "test of whether clusters break a slab's bonds, on the learned potential PET-MAD-S v1.6.0 (100 atoms): 198 s on 4 vCPUs (AMD EPYC).", "test of whether clusters break a slab's bonds, on the learned potential PET-OMat-S v1.0.0 (100 atoms): 160 s on 4 vCPUs (AMD EPYC).", "drawing of a cluster's random starts, 14 runs (97 to 102 atoms): 1 to 3 s each on 4 vCPUs (AMD EPYC).", "PBEsol points that relax a cluster (first steps chosen on PET-MAD-S v1.6.0, corrected to them), in the DFT code (97 atoms): 262 s on 16 vCPUs (AMD EPYC).", "PBEsol points that relax a cluster, with the search for lower states (first steps chosen on PET-OMat-S v1.0.0, corrected to them), in the DFT code (97 atoms): 752 s on 32 vCPUs (AMD EPYC).", "r²SCAN+rVV10 points that relax a cluster, with the search for lower states (first steps chosen on PET-OMat-S v1.0.0, corrected to them), in the DFT code (97 atoms): 1,366 s on 32 vCPUs (AMD EPYC).", "RPBE relaxation of a clean slab, 2 runs (96 atoms): 60 to 536 s each on 16 vCPUs (AMD EPYC).", "RPBE points that relax a cluster, with the search for lower states (first steps chosen on PET-OMat-S v1.0.0, corrected to them), in the DFT code (97 atoms): 717 s on 32 vCPUs (AMD EPYC).", "PBEsol single point of a clean slab, with the search for lower states, in the DFT code (96 atoms): 667 s on 16 vCPUs (AMD EPYC).", "PBEsol states of a free atom in the DFT code (1 atoms): 33 s on 8 vCPUs (AMD EPYC).", "PBEsol relaxation of a bulk metal in the DFT code (1 atoms): 8 s on 8 vCPUs (AMD EPYC).", "r²SCAN+rVV10 single point of a clean slab, with the search for lower states, in the DFT code (96 atoms): 1,490 s on 16 vCPUs (AMD EPYC).", "r²SCAN+rVV10 states of a free atom in the DFT code (1 atoms): 242 s on 8 vCPUs (AMD EPYC).", "r²SCAN+rVV10 relaxation of a bulk metal in the DFT code (1 atoms): 12 s on 8 vCPUs (AMD EPYC).", "RPBE single point of a clean slab, with the search for lower states, in the DFT code (96 atoms): 552 s on 16 vCPUs (AMD EPYC).", "RPBE states of a free atom in the DFT code (1 atoms): 68 s on 8 vCPUs (AMD EPYC).", "RPBE relaxation of a bulk metal in the DFT code (1 atoms): 8 s on 8 vCPUs (AMD EPYC)."]}